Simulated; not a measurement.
{"formula": "Pa3UO8", "space_group": "R-3m", "property": "magnetic ordering temperature, exchange couplings and magnons", "method": {"name": "r²SCAN linear response, with a classical Monte Carlo", "program": "The DFT code and UppASD 6.0.2", "known_error": "Our tests had too few crystals with such spins to give its error, but a weak ferromagnet's temperature can be over ten times too high."}, "notes": ["These values belong to the calculated collinear order, which may well not be the real one, and another order would have others.", "Because of the f moments of Pa and U, none of the figures below is given as a value.", "The spins are turned slightly, with all the electrons free to relax, and the energy is mapped on E = −Σ J e·e over pairs of unit vectors, so a positive J favours parallel spins.", "The response is on a k-mesh of 675 points, with 132 empty bands and a smearing of 0.1 eV.", "The Curie–Weiss temperature is much rougher than an ordering temperature, and can have the wrong sign where couplings compete.", "An element's sites are numbered as they come in the structure.", "The remaining notes are on the crystal's structure and ground state.", "One compound that might be among its lowest competing phases, Pa₂U₃O₁₀ (structure by analogy, space group C2/m, with 15 atoms in its primitive cell), went uncalculated, so the energy above the hull may be too low.", "Few compounds of Pa have been made, so a missing competing phase is likelier than usual.", "A partly filled 5f shell has several states in r²SCAN, and a calculation can end in one that is up to 0.1 eV per atom above the lowest, with another gap and another ranking of the magnetic orders.", "The ground state's moments on protactinium and uranium are the spins alone, without the orbital moments that spin–orbit coupling brings. The real moments on protactinium and uranium, and their order, may be quite different, or they may vanish.", "r²SCAN can give a metal moments that are too large, or that the real one lacks, and can choose the wrong order."], "caution": "Some of these results are doubtful; see the notes after them.", "structure": {"cell": {"a": 3.873, "c": 37.808}, "sites": [["Pa", "3a", 0, 0, 0], ["Pa", "6c", 0, 0, 0.2496], ["U", "3b", 0, 0, 0.5], ["O", "6c", 0, 0, 0.0623], ["O", "6c", 0, 0, 0.1897], ["O", "6c", 0, 0, 0.3123], ["O", "6c", 0, 0, 0.4348]], "relaxed_in": "r²SCAN", "starting_structure": "a guess, made by putting other elements into another crystal's structure, and relaxing or resizing it with learned potentials"}, "values": {"curie_temperature_K": null}, "ground_state": {"method": "r²SCAN", "program": "dft", "energy_above_hull_meV_per_atom": 3, "magnetic_order": "ferromagnetic", "kind_of_order_is_decided_in_this_method": false}, "notes_on_the_results": {"notes": ["An oxide or a halide without a gap is often a false metal, whose couplings can be far from the real crystal's.", "In this calculation it is a metal. Its spins are Pa1 0.96, Pa2 0.73 and U 2.56 μB, with what they induce around them. Spin–orbit coupling is left out, and the functional describes the f moments of Pa and U badly, so what follows may be far from the truth.", "The chief couplings in meV, each with the first atom's number of such neighbours: Pa2–U +12.5 (3 at 3.85 Å); Pa1–Pa1 +3.8 (6 at 3.87 Å); Pa2–Pa2 +15.7 (6 at 3.87 Å), −2.1 (6 at 6.71 Å), −0.4 (3 at 6.71 Å); U–U +2.4 (6 at 3.87 Å); Pa1–Pa2 +12.5 (6 at 3.88 Å).", "All of one atom's couplings add up to: Pa1 +66.7, Pa2 +144, U +60.2 meV. The model fades them out between 7 and 14 Å, and each sum is of the faded ones, though the chief couplings are given whole.", "In the model this order is stable against every small turn, so no spiral, canting or other order lies lower.", "In a classical Monte Carlo (UppASD) it orders at 281 K, against 447 K in mean field. Pairs with the small moments of Pa1 and Pa2 carry 98% of the couplings. Such moments change their size as they turn, which the model leaves out, so the temperatures are rough. The Curie–Weiss temperature is +200 K.", "Magnons, by UppASD's linear spin-wave theory without anisotropy: their band is 556 meV wide, and the stiffness D of ħω = Dq² is 134 meV Å², the geometric mean of three principal values that run from 100 to 240. That is an exchange stiffness A of 1.6 pJ/m. The higher magnons would be broadened by the electrons' spin flips.", "The remaining notes are on the crystal's structure and ground state.", "The magnetic order is undecided, since the lowest states are too close to rank with confidence.", "r²SCAN puts the filled 5f levels of protactinium and uranium too high and the empty ones too low, which can close a gap, and then makes its magnetic order unreliable. Such salts are usually insulators, so the real crystal may well have a gap.", "Spin–orbit coupling takes the ground state's density of states at the Fermi level from 0.46 to 0.69 per eV per atom. So large a change may come from a sharp peak, and is then unreliable."]}, "run_times": {"this_property": ["r²SCAN single point (12 atoms, 98 k-points, spin-polarised, light settings): 77 s on 4 vCPUs (Intel Xeon).", "r²SCAN single point with exchange couplings (12 atoms, 675 k-points, spin-polarised): 39 min on 16 vCPUs (Intel Xeon).", "UppASD, classical Heisenberg Monte Carlo temperature scan with the model's ground state and spin waves (4 spins and 640 couplings per cell, supercells of some thousands of spins): 25 s on 16 vCPUs (AMD EPYC).", "Together these used 11 vCPU-hours."]}}